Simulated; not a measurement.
{"formula": "AlTiVO6", "space_group": "P4_2nm", "property": "Bader charges", "method": {"name": "r²SCAN, with Bader's analysis of the density", "program": "our DFT code", "known_error": "In our tests on over 100 crystals, our DFT code's and VASP's mean charges of an element differed by 0.01 e in the median, and by about 0.3 e at most, in perchlorates, where our DFT code's match a calculation with all the electrons."}, "notes": ["Sites are numbered by element in the order of the structure's list, and are given only where an element's atoms differ by 0.05 e or more.", "A Bader charge is not an oxidation state: in a salt it's usually smaller, and in an alloy it also counts how the atoms share the space.", "Our own script averages the atoms' charges, and gives any maximum of the density on a bond between two like atoms of a non-metal or metalloid to those atoms.", "The remaining notes are on the crystal's structure and ground state.", "The gap in r²SCAN is typically 20 to 30% too narrow, by our tests."], "structure": {"cell": {"a": 4.503, "c": 8.572}, "sites": [["Al", "2a", 0, 0, 0], ["Ti", "2a", 0, 0, 0.3281], ["V", "2a", 0, 0, 0.6637], ["O", "4c", 0.1987, 0.1987, 0.1665], ["O", "4c", 0.1911, 0.1911, 0.8356], ["O", "4c", 0.1971, 0.1971, 0.5141]], "relaxed_in": "r²SCAN", "starting_structure": "a guess, made by putting other elements into a known structure and scaling its cell"}, "values": {"mean_charges_e": {"Al": 2.6, "Ti": 2.37, "V": 2.41, "O": -1.23}, "charges_of_unlike_sites_e": {"O1": -1.24, "O2": -1.28, "O3": -1.17}, "mean_basin_volumes_Å3": {"Al": 3.2, "Ti": 6.8, "V": 6.1, "O": 11.8}}, "ground_state": {"method": "r²SCAN", "program": "our DFT code", "energy_above_hull_meV_per_atom": 76, "magnetic_order": "none"}, "run_times": {"this_property": ["Our DFT code, r²SCAN single point with Bader charges (18 atoms, 192 k-points): 23 s on 4 vCPUs (AMD EPYC)."]}}